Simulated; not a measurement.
{"material": "amorphous Al₇₂Si₂₃Y₅ oxide", "family": "silicate, aluminate and oxynitride glasses", "design": {"Al": 72, "Mg": 0, "Sr": 0, "La": 0, "Y": 5, "Sc": 0, "Ta": 0, "Ti": 0, "nitrogen": 0}, "nominal_atomic_percent": {"Al": 27.53, "Si": 8.79, "Y": 1.91, "O": 61.76}, "method": "One small cell of this glass, which a learned potential quenched from the melt. r²SCAN in the DFT code relaxed the atoms without spin, in a cell whose volume the potential had set, and HSE06 was run on the result. A gap lies between a cell's highest filled and lowest empty levels at Γ, so tail and defect states count. The formation energy is from the elements' crystals and O₂ and N₂ molecules, with no correction. The quench is many orders of magnitude faster than any real melt's, and the glass has no hydrogen or pores, so a deposited film may be denser or lighter. This composition may crystallise or unmix when it is really melted.", "check_against_measurements": "None of these values has been checked against measurements.", "atoms_in_the_cell": {"Al": 23, "O": 50, "Si": 7, "Y": 1}, "shows_crystalline_order": false, "formation_energy_ev_per_atom": -3.075, "r2scan_gap_ev": 3.963, "hse06_gap_ev": 5.038, "relaxation": {"converged": true, "steps": 4, "energy_change_ev": -0.053, "largest_force_left_ev_per_angstrom": 0.048}, "structure_from_the_learned_potential": {"cubic_cell_side_angstrom": 9.955, "positions_angstrom": {"Al": [[3.847, 5.009, 2.044], [0.93, 4.814, 4.126], [1.999, 9.82, 8.667], [1.592, 6.529, 1.657], [6.255, 7.596, 5.783], [4.902, 2.403, 0.576], [1.001, 3.382, 6.917], [8.634, 2.902, 4.919], [3.357, 6.739, 6.173], [7.273, 0.69, 5.305], [8.369, 5.295, 6.379], [2.839, 1.321, 2.724], [2.986, 1.268, 5.904], [2.301, 5.69, 8.806], [4.053, 8.388, 1.268], [3.567, 3.939, 4.885], [1.927, 3.288, 0.246], [4.503, 8.947, 8.065], [0.393, 7.478, 6.786], [0.437, 0.181, 6.022], [6.873, 4.791, 0.776], [5.418, 5.432, 7.603], [9.205, 4.24, 1.927]], "O": [[7.393, 4.32, 4.949], [1.642, 3.944, 8.511], [3.19, 2.27, 1.168], [2.001, 9.886, 4.888], [0.363, 2.989, 1.036], [3.332, 2.108, 4.224], [1.894, 6.633, 7.206], [3.37, 9.44, 2.679], [9.65, 3.558, 3.636], [4.332, 5.289, 5.957], [1.052, 0.873, 9.794], [5.907, 1.368, 1.579], [9.622, 5.997, 5.205], [4.672, 7.94, 6.549], [6.866, 6.267, 6.805], [4.945, 1.88, 8.88], [7.711, 3.213, 1.464], [8.294, 7.706, 0.059], [0.906, 6.707, 9.87], [3.982, 6.001, 8.461], [3.361, 8.889, 9.581], [2.795, 7.413, 4.649], [7.451, 5.375, 2.443], [1.363, 1.676, 6.614], [5.161, 4.147, 0.957], [2.618, 4.661, 3.359], [6.275, 1.394, 6.535], [6.116, 3.841, 7.718], [0.279, 5.668, 2.525], [9.231, 3.709, 6.548], [2.467, 4.912, 0.705], [8.959, 1.203, 5.583], [8.67, 0.872, 1.518], [6.561, 6.732, 4.268], [6.128, 8.632, 8.612], [7.403, 1.76, 3.771], [1.113, 8.035, 2.776], [3.325, 0.172, 7.403], [9.256, 6.4, 7.82], [0.771, 9.112, 7.593], [5.773, 8.122, 1.164], [7.119, 8.956, 5.151], [9.81, 8.514, 5.426], [1.819, 4.172, 5.579], [5.058, 4.588, 3.5], [3.393, 6.829, 1.794], [4.035, 2.675, 6.452], [6.406, 6.058, 9.522], [8.748, 5.106, 0.269], [1.149, 0.976, 2.514]], "Si": [[5.379, 2.434, 7.404], [9.242, 6.474, 9.481], [6.54, 5.178, 3.82], [2.278, 8.655, 3.782], [0.273, 1.31, 1.225], [7.379, 1.737, 2.105], [6.625, 7.672, 9.816]], "Y": [[8.916, 7.505, 3.771]]}}, "structure_relaxed_by_dft": {"cubic_cell_side_angstrom": 9.955, "positions_angstrom": {"Al": [[3.857, 5.005, 2.053], [0.931, 4.795, 4.125], [2.007, 9.823, 8.653], [1.589, 6.527, 1.669], [6.254, 7.593, 5.783], [4.905, 2.4, 0.57], [1.0, 3.381, 6.919], [8.629, 2.899, 4.916], [3.363, 6.742, 6.174], [7.263, 0.684, 5.311], [8.356, 5.278, 6.38], [2.827, 1.322, 2.726], [2.977, 1.279, 5.895], [2.317, 5.688, 8.8], [4.061, 8.393, 1.276], [3.569, 3.948, 4.89], [1.928, 3.295, 0.247], [4.518, 8.96, 8.06], [0.401, 7.477, 6.789], [0.427, 0.177, 6.023], [6.873, 4.801, 0.779], [5.414, 5.432, 7.608], [9.205, 4.236, 1.932]], "O": [[7.387, 4.303, 4.95], [1.661, 3.934, 8.509], [3.193, 2.271, 1.17], [1.986, 9.888, 4.882], [0.371, 2.987, 1.04], [3.332, 2.103, 4.222], [1.9, 6.628, 7.205], [3.361, 9.441, 2.683], [9.653, 3.542, 3.631], [4.334, 5.296, 5.95], [1.065, 0.874, 9.795], [5.91, 1.357, 1.564], [9.612, 5.993, 5.2], [4.674, 7.945, 6.549], [6.867, 6.264, 6.81], [4.941, 1.88, 8.874], [7.708, 3.212, 1.458], [8.299, 7.719, 0.066], [0.906, 6.713, 9.881], [3.985, 6.005, 8.452], [3.381, 8.914, 9.584], [2.792, 7.415, 4.651], [7.457, 5.374, 2.449], [1.357, 1.672, 6.623], [5.168, 4.142, 0.95], [2.618, 4.659, 3.357], [6.257, 1.396, 6.528], [6.109, 3.841, 7.707], [0.282, 5.66, 2.53], [9.234, 3.705, 6.536], [2.473, 4.916, 0.707], [8.947, 1.198, 5.575], [8.671, 0.869, 1.52], [6.586, 6.724, 4.275], [6.137, 8.629, 8.612], [7.386, 1.754, 3.762], [1.1, 8.033, 2.787], [3.33, 0.167, 7.384], [9.264, 6.392, 7.831], [0.774, 9.112, 7.584], [5.786, 8.145, 1.178], [7.127, 8.953, 5.14], [9.81, 8.503, 5.424], [1.814, 4.177, 5.581], [5.066, 4.584, 3.497], [3.388, 6.839, 1.802], [4.014, 2.684, 6.464], [6.41, 6.075, 9.544], [8.751, 5.108, 0.268], [1.14, 0.981, 2.507]], "Si": [[5.364, 2.442, 7.4], [9.244, 6.483, 9.485], [6.541, 5.17, 3.823], [2.269, 8.656, 3.788], [0.272, 1.312, 1.214], [7.372, 1.741, 2.097], [6.628, 7.685, 9.824]], "Y": [[8.888, 7.495, 3.775]]}}, "run_times": ["a learned potential's quench at 7 K/ps in LAMMPS, 4 melts to a run, 4 runs (400 to 403 atoms): 2,579 to 3,887 s each on 4 vCPUs (AMD EPYC).", "a learned potential's quench of 6 small cells in LAMMPS (81 atoms): 257 s on 4 vCPUs (AMD EPYC).", "r²SCAN relaxation, 6 runs (81 atoms): 14 to 72 s each on 16 vCPUs (Intel Xeon).", "r²SCAN single point, 6 runs (81 atoms): 7 to 16 s each on 16 vCPUs (Intel Xeon).", "HSE06 single point, 6 runs (81 atoms): 18 to 46 s each on 16 vCPUs (Intel Xeon)."]}